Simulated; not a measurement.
{"material": "amorphous Si₇₀La₃₀ oxide", "family": "silicate, aluminate and oxynitride glasses", "design": {"Al": 0, "Mg": 0, "Sr": 0, "La": 30, "Y": 0, "Sc": 0, "Ta": 0, "Ti": 0, "nitrogen": 0}, "nominal_atomic_percent": {"Si": 24.56, "La": 10.53, "O": 64.91}, "method": "One small cell of this glass, which a learned potential quenched from the melt. r²SCAN in the DFT code relaxed the atoms without spin, in a cell whose volume the potential had set, and HSE06 was run on the result. A gap lies between a cell's highest filled and lowest empty levels at Γ, so tail and defect states count. The formation energy is from the elements' crystals and O₂ and N₂ molecules, with no correction. The quench is many orders of magnitude faster than any real melt's, and the glass has no hydrogen or pores, so a deposited film may be denser or lighter. This composition may crystallise or unmix when it is really melted.", "check_against_measurements": "None of these values has been checked against measurements.", "atoms_in_the_cell": {"La": 8, "O": 52, "Si": 20}, "shows_crystalline_order": false, "formation_energy_ev_per_atom": -3.145, "r2scan_gap_ev": 4.403, "hse06_gap_ev": 5.688, "relaxation": {"converged": true, "steps": 7, "energy_change_ev": -0.146, "largest_force_left_ev_per_angstrom": 0.04}, "structure_from_the_learned_potential": {"cubic_cell_side_angstrom": 10.617, "positions_angstrom": {"La": [[2.802, 6.075, 3.865], [3.285, 9.46, 1.744], [1.459, 2.381, 6.533], [6.15, 4.646, 2.982], [3.997, 1.382, 9.376], [5.701, 6.035, 6.672], [8.718, 10.506, 7.924], [8.763, 7.112, 5.04]], "O": [[4.456, 7.95, 3.133], [4.114, 5.758, 9.992], [0.322, 0.345, 2.081], [7.817, 3.709, 9.007], [8.177, 2.402, 6.679], [10.276, 4.466, 9.505], [0.531, 8.649, 0.486], [4.757, 4.359, 5.062], [7.592, 4.761, 5.37], [9.848, 8.601, 2.774], [4.162, 0.813, 3.182], [0.249, 0.4, 6.86], [0.256, 6.034, 4.583], [4.051, 7.212, 5.529], [2.178, 0.081, 10.602], [5.959, 3.574, 7.23], [4.907, 0.476, 0.79], [0.283, 2.591, 0.608], [6.459, 7.59, 4.892], [9.702, 8.921, 6.194], [1.919, 4.586, 0.248], [4.216, 8.337, 0.098], [5.903, 7.22, 8.911], [8.153, 5.942, 2.912], [8.068, 8.822, 9.144], [2.747, 0.911, 5.375], [7.899, 2.603, 3.959], [3.584, 2.971, 7.126], [1.832, 8.75, 6.393], [9.975, 3.56, 5.355], [7.791, 6.922, 7.255], [5.28, 1.732, 5.399], [6.679, 0.413, 2.845], [8.495, 4.394, 0.851], [1.747, 3.93, 4.487], [3.951, 5.091, 1.965], [9.013, 0.264, 3.899], [5.863, 2.693, 2.118], [0.783, 9.94, 4.416], [3.378, 7.595, 8.29], [10.168, 0.263, 10.172], [10.225, 6.377, 1.349], [4.855, 9.771, 5.09], [3.494, 10.245, 7.968], [8.693, 1.49, 1.562], [6.747, 1.287, 8.514], [1.169, 9.131, 8.732], [4.17, 3.242, 10.596], [1.7, 7.632, 2.504], [8.26, 6.223, 9.716], [10.18, 4.188, 2.838], [1.565, 2.692, 8.911]], "Si": [[7.57, 7.354, 8.803], [4.197, 0.616, 4.831], [5.403, 1.175, 2.129], [8.347, 3.353, 5.346], [4.374, 7.275, 9.567], [3.553, 4.636, 0.429], [8.028, 1.245, 3.04], [0.252, 4.452, 4.284], [4.989, 8.226, 4.624], [8.732, 4.705, 9.884], [9.273, 5.251, 2.001], [4.798, 3.108, 6.113], [2.569, 8.958, 7.839], [10.28, 10.103, 3.3], [0.907, 9.868, 10.123], [10.16, 1.228, 0.928], [0.917, 3.57, 10.08], [0.283, 7.755, 1.784], [7.147, 2.716, 7.949], [0.529, 9.651, 6.007]]}}, "structure_relaxed_by_dft": {"cubic_cell_side_angstrom": 10.617, "positions_angstrom": {"La": [[2.75, 6.08, 3.839], [3.253, 9.479, 1.76], [1.47, 2.37, 6.52], [6.083, 4.669, 3.016], [3.989, 1.41, 9.411], [5.639, 6.003, 6.746], [8.769, 10.524, 7.945], [8.716, 7.089, 5.033]], "O": [[4.401, 7.959, 3.176], [4.085, 5.835, 9.944], [0.359, 0.346, 2.095], [7.835, 3.777, 8.947], [8.202, 2.401, 6.676], [10.312, 4.438, 9.456], [0.569, 8.647, 0.477], [4.765, 4.328, 5.067], [7.602, 4.748, 5.365], [9.83, 8.601, 2.73], [4.195, 0.709, 3.238], [0.222, 0.399, 6.787], [0.188, 6.016, 4.538], [4.011, 7.129, 5.545], [2.18, 0.111, 10.609], [5.952, 3.535, 7.235], [4.884, 0.502, 0.829], [0.321, 2.602, 0.609], [6.405, 7.534, 4.923], [9.69, 8.883, 6.198], [1.941, 4.594, 0.219], [4.235, 8.404, 0.107], [5.925, 7.26, 8.926], [8.137, 5.887, 2.903], [8.103, 8.813, 9.089], [2.72, 0.892, 5.352], [7.915, 2.583, 3.97], [3.561, 2.994, 7.109], [1.816, 8.75, 6.399], [9.995, 3.543, 5.355], [7.765, 6.858, 7.251], [5.258, 1.679, 5.453], [6.708, 0.415, 2.824], [8.535, 4.379, 0.812], [1.749, 3.94, 4.482], [3.948, 5.162, 1.922], [9.036, 0.249, 3.891], [5.778, 2.704, 2.212], [0.784, 9.854, 4.395], [3.416, 7.707, 8.281], [10.18, 0.284, 10.195], [10.229, 6.35, 1.355], [4.814, 9.706, 5.193], [3.408, 10.352, 7.924], [8.742, 1.514, 1.59], [6.835, 1.303, 8.555], [1.129, 9.191, 8.712], [4.238, 3.332, 10.54], [1.682, 7.635, 2.507], [8.301, 6.249, 9.72], [10.182, 4.146, 2.821], [1.598, 2.651, 8.919]], "Si": [[7.585, 7.352, 8.78], [4.182, 0.56, 4.888], [5.391, 1.167, 2.178], [8.372, 3.351, 5.346], [4.385, 7.366, 9.568], [3.577, 4.693, 0.39], [8.057, 1.238, 3.046], [0.248, 4.429, 4.267], [4.934, 8.174, 4.667], [8.773, 4.719, 9.855], [9.271, 5.216, 1.999], [4.787, 3.081, 6.117], [2.547, 9.032, 7.832], [10.298, 10.075, 3.278], [0.918, 9.893, 10.131], [10.207, 1.246, 0.951], [0.961, 3.562, 10.059], [0.273, 7.745, 1.769], [7.169, 2.72, 7.939], [0.508, 9.625, 5.992]]}}, "run_times": ["a learned potential's quench at 7 K/ps in LAMMPS, 4 melts to a run, 4 runs (399 atoms): 3,820 to 3,888 s each on 4 vCPUs (AMD EPYC).", "a learned potential's quench of 6 small cells in LAMMPS (80 atoms): 193 s on 4 vCPUs (AMD EPYC).", "r²SCAN relaxation, 6 runs (77 to 80 atoms): 24 to 106 s each on 16 vCPUs (AMD EPYC, Intel Xeon).", "r²SCAN single point, 6 runs (77 to 80 atoms): 8 to 18 s each on 16 vCPUs (AMD EPYC, Intel Xeon).", "HSE06 single point, 6 runs (77 to 80 atoms): 41 to 171 s each on 16 vCPUs (AMD EPYC, Intel Xeon)."]}